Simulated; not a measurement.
{"property": "how strain changes a point defect's energies", "host": "polar orthorhombic HfO2", "formula": "HfO2", "defect": "Sr on a site of Hf paired with Y on a site of Hf", "symbol": "Sr_Hf–Y_Hf", "method": "Plane-wave PAW DFT, in a supercell of 144 sites with one k-point away from Γ, Gaussian smearing of 0.01 eV and no symmetry, at 0 K and without vibrations, dispersion or spin–orbit coupling. Each charge starts from its own lowest site, structure and spin, which a search of many sites, rebonded shapes and random moves had found in r²SCAN and HSE06, without strain and with an older build. HSE06 relaxed the atoms to 0.005 eV/Å without strain, and to 0.01 at each strain of the series. DD-r²SCAN and r²SCAN each moved the atoms again, without strain. Each method has its own lattice and elastic constants, and its cutoff's middle is 510 eV in HSE06, 570 eV in DD-r²SCAN and 570 eV in r²SCAN. DD-r²SCAN is a dielectric-dependent global hybrid on r²SCAN, whose 21.2% of exact exchange is the inverse of r²SCAN's optical permittivity. Each relaxed cell was searched for lower electronic states. A strained one starts from the unstrained structure and magnetic order, so another form may come lower under strain. Dipoles come from the stress less the perfect supercell's, averaged over the defect's own symmetry. Charged formation energies have Kumagai and Oba's correction, with r²SCAN's static permittivity and its slope in the strain. Their dipoles take the band edge's own slope, in place of the program's estimated offset.", "known_error": "Against measurements, and as a share of their mean size, HSE06 missed the volumes of 12 dopants in Si, Ge, GaAs and diamond by 20% on average, the pressure shifts of 16 levels in Si, Ge, GaAs and InP by 19%, and the traceless dipoles of 6 defects in Si and diamond by 26%, with every clear sign right. Most of those levels' shifts are largely the band's own. No other host was checked, and so no oxide or nitride.", "definitions": "Strain and stress are positive in tension. The conventional cell's a lies along x and its b in the plane of x and y, and tensors are listed as xx, yy, zz, yz, xz and xy. The elastic dipole is minus the formation energy's slope in the strain, with the atoms' chemical potentials fixed. The relaxation volume is that energy's slope in the pressure, where 1 Å³ is 6.24 meV/GPa. It's the crystal's change of volume at a fixed number of sites. An atom's listed neighbours are only its nearest, and may leave out bonds that are over about a tenth longer. A charged defect's values depend on where its electrons go, and have the Fermi level tied to the valence band's top unless they name the conduction band. Where a strain splits either edge, dipoles and slopes take its mean, while the series takes the highest valence state and the lowest conduction one. Under biaxial strain the crystal is a film on the named plane with a free face, and under uniaxial stress a bar along the named direction with free sides, both by linear elasticity. The values hold only for the printed form and its copies under the host's symmetry. Any form on an unlike site or along an unlike bond wasn't strained, though it can lie close in energy and have slopes of the other sign.", "notes": ["At the charge -3: In the search this pair lay above its separated parts at every Fermi level, so it isn't bound, and would last only while they can't move.", "By the search it can also take the charge 0, +1 and +2, at which it wasn't strained."], "host_crystal": {"space_group": "Pca2_1", "a_b_c_Å": {"HSE06": [5.245, 5.034, 5.061], "DD-r²SCAN": [5.226, 5.017, 5.043], "r²SCAN": [5.246, 5.03, 5.059]}, "volume_per_atom_Å3": {"HSE06": 11.14, "DD-r²SCAN": 11.02, "r²SCAN": 11.12}, "bulk_modulus_GPa": {"HSE06": 222, "DD-r²SCAN": 235, "r²SCAN": 223}, "elastic_constants_in_HSE06_GPa": {"C11": 384, "C12": 146, "C13": 108, "C22": 425, "C23": 134, "C33": 416, "C44": 100, "C55": 93, "C66": 137}, "band_gap_eV": {"HSE06": 6.09, "DD-r²SCAN": 6.9, "r²SCAN": 4.94}, "gap_under_pressure_meV_per_GPa": {"HSE06": 8.8, "DD-r²SCAN": 11.3, "r²SCAN": 11.1}, "dipole_to_add_per_unit_charge_for_the_conduction_band_in_HSE06_eV": [-0.1, 2.9, 3.4, 0.0, 0.0, 0.0]}, "states": [{"charge": -1, "net_spin_μB": 0, "structure_in_HSE06": {"point_group_within_0.1_Å": "1", "in_words": "One Y has 8 O at 2.10 to 2.59 Å, and lies 0.44 Å from a site of Hf, which in the perfect crystal has 7 neighbours at a mean 2.15 Å. One Sr has 7 O at 2.32 to 2.51 Å, and lies 0.26 Å from a site of Hf, which in the perfect crystal has 7 neighbours at a mean 2.15 Å. The host's other largest moves are O by 0.75 Å, O by 0.33 Å and O by 0.33 Å.", "nearest_atoms_Å": ["Sr 1.41 -1.18 -0.12", "Y -1.41 1.18 0.12", "O -2.62 2.44 1.27", "O -1.92 -0.57 -0.93", "O -0.42 0.20 1.82", "O 0.57 1.04 -0.91", "O 0.01 -2.47 1.22", "O -2.73 2.37 -1.40", "O 3.40 -0.25 -0.99", "O 0.12 2.37 -1.29", "O 2.17 -0.32 2.00", "O -0.13 -2.50 -1.50", "O 0.13 2.73 1.22", "O 2.73 -2.84 -1.46", "O 2.81 -2.78 1.22", "O -3.02 -0.26 1.54"]}, "Bader_charges_and_volumes_in_HSE06": "Y +2.25 e and 11.2 Å³; Sr +1.61 e and 14.6 Å³; the perfect host's Hf +2.78 e and 9.7 Å³; the perfect host's O -1.39 e and 11.9 Å³", "elastic_dipole_eV": {"HSE06": [24.3, 27.5, 32.9, 1.9, 0.7, 2.3], "DD-r²SCAN": [26.0, 28.7, 33.8, 2.1, 0.5, 2.4], "r²SCAN": [24.9, 27.7, 32.9, 1.9, 0.6, 2.4]}, "relaxation_volume_Å3": {"HSE06": 20.4, "DD-r²SCAN": 20.2, "r²SCAN": 20.5}, "relaxation_volume_with_the_Fermi_level_at_the_conduction_band_Å3": {"HSE06": 19.0, "DD-r²SCAN": 18.3, "r²SCAN": 18.7}, "slopes_of_the_formation_energy": {"meV_per_%_of_biaxial_strain": {"(0 0 1)": {"HSE06": -326, "DD-r²SCAN": -345, "r²SCAN": -330}}, "meV_per_%_of_strain_under_uniaxial_stress": {"[1 0 0]": {"HSE06": -108, "DD-r²SCAN": -113, "r²SCAN": -109}}}}, {"charge": -3, "net_spin_μB": 0, "structure_in_HSE06": {"point_group_within_0.1_Å": "1", "in_words": "One Y has 7 O at 2.16 to 2.37 Å, and lies on a site of Hf, which in the perfect crystal has 7 neighbours at a mean 2.15 Å. One Sr has 7 O at 2.26 to 2.46 Å, and lies on a site of Hf, which in the perfect crystal has 7 neighbours at a mean 2.15 Å. The host's other largest moves are O by 0.34 Å and O by 0.34 Å.", "nearest_atoms_Å": ["Sr 1.42 0.01 1.26", "Y -1.42 -0.01 -1.26", "O -0.54 1.73 -2.18", "O -0.14 -1.27 -0.06", "O 0.42 1.79 0.28", "O -3.28 0.99 -2.09", "O -2.06 0.97 0.68", "O -2.58 -1.49 -2.61", "O -0.04 -1.17 2.62", "O -2.78 -1.45 0.02", "O 0.18 -1.11 -2.62", "O 3.38 1.04 0.39", "O 2.09 0.98 3.37", "O 2.80 -1.51 2.60", "O 2.70 -1.57 -0.12"]}, "Bader_charges_and_volumes_in_HSE06": "Y +2.26 e and 11.4 Å³; Sr +1.59 e and 13.8 Å³", "elastic_dipole_eV": {"HSE06": [23.3, 39.2, 36.3, -5.1, 0.7, -1.2], "DD-r²SCAN": [25.7, 41.3, 38.1, -5.3, 0.7, -1.3], "r²SCAN": [24.4, 39.4, 36.9, -5.1, 0.7, -1.3]}, "relaxation_volume_Å3": {"HSE06": 23.4, "DD-r²SCAN": 23.7, "r²SCAN": 23.9}, "relaxation_volume_with_the_Fermi_level_at_the_conduction_band_Å3": {"HSE06": 19.2, "DD-r²SCAN": 18.2, "r²SCAN": 18.5}, "slopes_of_the_formation_energy": {"meV_per_%_of_biaxial_strain": {"(0 0 1)": {"HSE06": -414, "DD-r²SCAN": -442, "r²SCAN": -417}}, "meV_per_%_of_strain_under_uniaxial_stress": {"[1 0 0]": {"HSE06": -59, "DD-r²SCAN": -64, "r²SCAN": -61}}}}], "levels": [{"transition": "(-1/-3)", "notes": ["These charges' lowest forms are different centres, on unlike sites, along unlike axes or with their parts exchanged. So this level and its shifts hold only if the defect can move from one to the other."], "above_the_valence_band_eV": {"HSE06": 1.44, "DD-r²SCAN": 1.77, "r²SCAN": 0.6}, "growth_of_its_distance_from_the_valence_band_meV_per_GPa": {"HSE06": 9, "DD-r²SCAN": 11, "r²SCAN": 10}, "growth_of_its_distance_from_the_conduction_band_meV_per_GPa": {"HSE06": -1, "DD-r²SCAN": 0, "r²SCAN": 1}}], "agreement_of_the_methods": "Each of the defect's volumes and slopes has 3 methods. Of the 9 that aren't close to zero, they agree on every sign, and their range is a median 5% of the largest size. They agree on the order of the charges' volumes.", "series_in_HSE06": {"hydrostatic_pressure": {"volume_change_%": [-1.5, 0.0, 1.5], "pressure_GPa": [3.48, 0.0, -3.15], "band_gap_eV": [6.121, 6.085, 6.062], "charge_-1": {"change_in_formation_energy_meV": [429, 0, -416], "mean_distance_from_Y_to_its_5_nearest_O_Å": [2.182, 2.194, 2.206], "mean_distance_from_Sr_to_its_7_nearest_O_Å": [2.423, 2.438, 2.453]}, "charge_-3": {"change_in_formation_energy_meV": [500, 0, -474], "mean_distance_from_Y_to_its_7_nearest_O_Å": [2.256, 2.27, 2.284], "mean_distance_from_Sr_to_its_7_nearest_O_Å": [2.371, 2.386, 2.402]}, "(-1/-3)_between_different_centres_above_the_valence_band_eV": [1.48, 1.444, 1.415]}, "biaxial_strain_on_(0 0 1)": {"strain_%": [-2.0, -1.0, 0.0, 1.0, 2.0], "stress_GPa": [-10.51, -5.04, 0.0, 4.52, 8.34], "volume_change_per_unit_strain": 1.42, "band_gap_eV": [6.093, 6.098, 6.085, 6.081, 6.102], "rise_of_the_valence_top_beyond_its_mean_slope_meV": [17, -2, 0, -3, -18], "charge_-1": {"change_in_formation_energy_meV": [614, 324, 0, -322, -619], "mean_distance_from_Y_to_its_5_nearest_O_Å": [2.173, 2.183, 2.194, 2.205, 2.216], "mean_distance_from_Sr_to_its_7_nearest_O_Å": [2.409, 2.423, 2.438, 2.453, 2.468]}, "charge_-3": {"change_in_formation_energy_meV": [755, 419, 0, -410, -782], "mean_distance_from_Y_to_its_7_nearest_O_Å": [2.256, 2.262, 2.27, 2.28, 2.292], "mean_distance_from_Sr_to_its_7_nearest_O_Å": [2.364, 2.374, 2.386, 2.4, 2.414]}, "(-1/-3)_between_different_centres_above_the_valence_band_eV": [1.515, 1.491, 1.444, 1.4, 1.362]}, "uniaxial_stress_along_[1 0 0]": {"strain_%": [-1.0, 0.0, 1.0], "stress_GPa": [-3.36, 0.0, 3.11], "volume_change_per_unit_strain": 0.54, "band_gap_eV": [6.071, 6.085, 6.102], "charge_-1": {"change_in_formation_energy_meV": [108, 0, -107], "mean_distance_from_Y_to_its_5_nearest_O_Å": [2.189, 2.194, 2.198], "mean_distance_from_Sr_to_its_7_nearest_O_Å": [2.435, 2.438, 2.441]}, "charge_-3": {"change_in_formation_energy_meV": [58, 0, -54], "mean_distance_from_Y_to_its_7_nearest_O_Å": [2.266, 2.27, 2.275], "mean_distance_from_Sr_to_its_7_nearest_O_Å": [2.381, 2.386, 2.391]}, "(-1/-3)_between_different_centres_above_the_valence_band_eV": [1.419, 1.444, 1.47]}}, "run_times": ["HSE06 relaxation and search for lower states of the perfect supercell, in the DFT code (144 atoms): 43 s on one H200.", "HSE06 relaxation and search for lower states, in the DFT code, 2 runs (144 atoms): 45 to 50 s each on one H100.", "HSE06 relaxations and searches for lower states under strain of the perfect supercell, in the DFT code, 3 runs (144 atoms): 71 to 142 s each on one H200.", "HSE06 relaxations and searches for lower states under strain, in the DFT code, 2 runs (144 atoms): 271 to 280 s each on one H100.", "DD-r²SCAN relaxation and search for lower states of the perfect supercell, in the DFT code (144 atoms): 57 s on one H100.", "DD-r²SCAN relaxation and search for lower states, in the DFT code, 2 runs (144 atoms): 55 to 67 s each on one H100.", "r²SCAN relaxation and search for lower states of the perfect supercell, in the DFT code (144 atoms): 171 s on 16 vCPUs (AMD EPYC).", "r²SCAN relaxation and search for lower states, in the DFT code, 2 runs (144 atoms): 231 to 319 s each on 16 vCPUs (Intel Xeon 6975P-C)."]}